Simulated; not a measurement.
{"formula": "Mn3PSe8", "space_group": "R-3m", "property": "band gap", "method": {"name": "HSE06, without phonons or spin–orbit coupling", "program": "dft", "known_error": "In our tests on 44 magnetic insulators of 3d metals, HSE06 missed the measured gap, mostly an edge of absorption, by 0.7 eV on average, and was usually too wide."}, "notes": ["Whether the gap is direct is judged in the zone of the magnetic cell, which is twice as large as the crystal's primitive cell and folds its bands.", "HSE06 can hold up moments and open a false gap in a compound that is really a metal, as many with one d electron or a mixed valence are.", "The remaining notes are on the crystal's structure and ground state.", "r²SCAN+rVV10 can choose the wrong magnetic order, or give one to a crystal that really has none."], "caution": "The crystal's structure or ground state is in some doubt; see the notes after the results.", "values": {"band_gap_eV": 0.12, "gap_type": "indirect", "least_direct_gap_eV": 0.23}, "structure": {"cell": {"a": 7.059, "c": 17.889}, "sites": [["Mn", "9d", 0.5, 0, 0.5], ["P", "3b", 0, 0, 0.5], ["Se", "6c", 0, 0, 0.2451], ["Se", "18h", 0.1665, 0.8335, 0.0894]], "relaxed_in": "r²SCAN+rVV10", "starting_structure": "a guess, made by putting other elements into another crystal's structure, and relaxing or resizing it with learned potentials"}, "ground_state": {"method": "r²SCAN+rVV10", "program": "dft", "energy_above_hull_meV_per_atom": 34, "band_gap_eV": 0.09, "magnetic_order": "antiferromagnetic"}, "notes_on_the_results": {"notes": ["The remaining notes are on the crystal's structure and ground state.", "Calculated moments can open a gap as narrow as this crystal's in one that is really a metal, as r²SCAN's do in TaSe₂, though a real gap may also be wider."]}, "run_times": {"this_property": ["HSE06 single point with band energies, 2 runs (24 atoms, 16 k-points, spin-polarised): 53 s (bands at 3 k-points) and 55 s (bands at 5 k-points) on 32 vCPUs (AMD EPYC).", "PBEsol+U single point, 6 runs (24 atoms, 4 k-points, spin-polarised): 9 to 16 s each on 4 vCPUs (AMD EPYC), summing to 74 s.", "PBEsol+U search for the lowest filling of the orbitals (24 atoms, 4 k-points, spin-polarised, light settings): 25 s on 4 vCPUs (AMD EPYC).", "HSE06 single point with band energies (24 atoms, 16 k-points, bands at 5 k-points, spin-polarised): 4.8 min on 32 vCPUs (AMD EPYC).", "Together these used 3.6 vCPU-hours."]}}